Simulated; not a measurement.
{"formula": "Zr20Si13", "space_group": "P2/m", "property": "Bader charges", "method": {"name": "r²SCAN, with Bader's analysis of the density", "program": "our DFT code", "known_error": "In our tests on over 100 crystals, our DFT code's and VASP's mean charges of an element differed by 0.01 e in the median, and by about 0.3 e at most, in perchlorates, where our DFT code's match a calculation with all the electrons."}, "notes": ["Sites are numbered by element in the order of the structure's list, and are given only where an element's atoms differ by 0.05 e or more.", "A Bader charge is not an oxidation state: in a salt it's usually smaller, and in an alloy it also counts how the atoms share the space.", "Our own script averages the atoms' charges, and gives any maximum of the density on a bond between two like atoms of a non-metal or metalloid to those atoms.", "Electrons between the atoms, as in an electride, count as an atom's unless the density has a maximum there."], "values": {"mean_charges_e": {"Zr": 1.21, "Si": -1.86}, "charges_of_unlike_sites_e": {"Zr1": 1.12, "Zr2": 1.13, "Zr3": 1.11, "Zr4": 1.12, "Zr5": 1.33, "Zr6": 1.21, "Zr7": 1.21, "Zr8": 1.33, "Si1": -1.64, "Si2": -1.8, "Si3": -1.97, "Si4": -1.8, "Si5": -1.96}, "mean_basin_volumes_Å3": {"Zr": 16.0, "Si": 23.9}}, "structure": {"cell": {"a": 5.625, "b": 13.929, "c": 8.051, "beta": 90.01}, "sites": [["Zr", "2i", 0, 0.3342, 0], ["Zr", "2j", 0.5, 0.3352, 0], ["Zr", "2k", 0, 0.1675, 0.5], ["Zr", "2l", 0.5, 0.1682, 0.5], ["Zr", "2m", 0.2611, 0, 0.7365], ["Zr", "2n", 0.2497, 0.5, 0.2445], ["Zr", "4o", 0.2508, 0.3748, 0.6258], ["Zr", "4o", 0.2582, 0.1334, 0.1326], ["Si", "1a", 0, 0, 0], ["Si", "2m", 0.2459, 0, 0.3894], ["Si", "2n", 0.2491, 0.5, 0.8875], ["Si", "4o", 0.2472, 0.1971, 0.804], ["Si", "4o", 0.2493, 0.308, 0.307]], "relaxed_in": "r²SCAN", "starting_structure": "a guess, made by putting other elements into another crystal's structure, and relaxing or resizing it with learned potentials"}, "ground_state": {"method": "r²SCAN", "program": "our DFT code", "energy_above_hull_meV_per_atom": 58, "magnetic_order": "none"}, "run_times": {"this_property": ["Our DFT code, r²SCAN single point with Bader charges (33 atoms, 144 k-points): 39 s on 16 vCPUs (AMD EPYC)."]}}